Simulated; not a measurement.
{"property": "nucleation of a metal on a surface: a small cluster, flat against heaped", "metal": "Au", "atoms": 4, "substrate": "bare θ-TaN(0001), ending in Ta", "series": ["Au clusters on bare θ-TaN(0001), ending in Ta, by the number of atoms", "Clusters of 4 atoms on bare θ-TaN(0001), ending in Ta, by the metal", "Clusters of 4 Au atoms, by the substrate"], "slab": "The slab was cut from the bulk crystal, with 7 atomic layers, and Ta outermost on both sides. The lowest 3 are held at the bulk's places. Its cell has 84 atoms. θ-TaN has the structure of WC, and isn't the usual hexagonal phase, ε. Barrier films are mostly cubic or amorphous.", "method": "Plane-wave PAW DFT, with a dipole correction, a 3×3 k-mesh and 0.15 eV of Gaussian smearing, from which the energies are extrapolated to none. PBEsol (cutoff 510 eV) chose the structures. r²SCAN+rVV10 (510 eV) and RPBE (510 eV) relaxed those again wherever they give a value, with no wider search. All are on r²SCAN+rVV10's lattice. In the DFT code each final energy had a search for lower electronic states with collinear spins, which doesn't try every magnetic order. There is no spin–orbit, zero-point or thermal term, and no vibrations were calculated. The free atom is in each method's lowest state, which needn't be the real atom's.", "search": "The learned potentials PET-MAD-S v1.6.0 and PET-OMat-S v1.0.0 (with D3) and a third one relaxed 450 random, grown and altered starts, and any that split or came within 4.3 Å of its periodic image was dropped. PBEsol at 450 eV on a 2×2 k-mesh shifted off Γ began to relax 19 of their low structures, and went on with 6, of which 4 had the full settings. A potential also chose some of the relaxations' steps, but every structure here ends on DFT's own forces (at most 0.06 eV/Å, or 0.08 in the other relaxed methods).", "definitions": "A cluster is heaped if an atom sits on top of others, or stands over 1.2 Å above one and clearly further from the slab, so an upright one counts. Any other is called flat, and can be tilted, puckered or even three-dimensional. Either may be a saddle. One under which a bond of the slab has parted counts apart, as reacted. Reactions, alloying and defects weren't searched for. But for their difference, the energies are of the lower of flat and heaped, and a positive binding is a gain.", "known_errors": "This method missed our own marks against measurements. In r²SCAN+rVV10, dimers' binding on metals had a median error of 47% (0.09 eV; always guessing the measured median gives 34%), too strong in 6 of 14, with the right sign in 10 of 11 changes over 0.1 eV. Lone atoms' binding, nearly all on metals, had a median error of 26% (0.53 eV; always guessing the measured median gives 15%), too strong in 21 of 26, with the right sign in 48 of 62 changes over 0.1 eV. Whether the flat cluster of six is the lower gave the observed wetting in 50 of 59 pairs, and wrongly said 'wets' in 9 and 'does not wet' in 0, while guessing that metals alone are wetted gets 50. No nitride, silica or passivated face was among these. A search of twice the effort from another seed, on 25 random pairs of this sort, ended over 0.1 eV lower for 8 of 129 structures and as much higher for 1 (by at most 1.2 eV, or 11% of that one's binding against free atoms). It found 6 forms that the first hadn't, and missed 3. With a denser mesh (and a metal one layer thicker) or a wider sheet, the binding per atom of 12 clusters of four against free atoms moved by at most 0.09 eV (2%). Heaped less flat moved by at most 0.11 eV (10% of its mean size), but for one case whose new search missed the lowest heap, by 2.0 eV.", "doubts": ["Some of these results are doubtful; see the notes after them."], "energies_eV": {"heaped less flat, for the whole cluster (positive if flat is lower)": {"PBEsol": 1.21, "r²SCAN+rVV10": 1.32, "RPBE": 0.94}, "binding per atom, against lone adatoms": {"PBEsol": -0.01, "r²SCAN+rVV10": -0.05, "RPBE": -0.13}, "binding of the last atom, against a lone adatom": {"PBEsol": -0.02, "r²SCAN+rVV10": -0.08, "RPBE": -0.26}, "energy per atom over the bulk metal": {"PBEsol": -0.87, "r²SCAN+rVV10": -0.86, "RPBE": -1.03}, "binding per atom, against free atoms": {"PBEsol": 4.6, "r²SCAN+rVV10": 4.68, "RPBE": 3.48}, "binding against two clusters, of 2 and 2 atoms": {"PBEsol": 0.03, "r²SCAN+rVV10": -0.01, "RPBE": -0.25}}, "agreement_on_the_sign": {"heaped less flat, for the whole cluster (positive if flat is lower)": "all 3 methods agree", "binding per atom, against lone adatoms": "too close to tell, as a value is within 0.04 eV of zero"}, "structures_in_PBEsol": {"surface_cell_ang": [[10.15, 0.0], [-5.07, 8.79]], "flat": {"shape": "planar", "raised_atoms": 0, "distances_between_neighbours_ang": [2.89, 2.94, 2.96, 2.96], "each_atom's_nearest_in_the_slab_ang": ["Ta 2.72, Ta 2.75, Ta 2.75", "Ta 2.67, Ta 2.68, Ta 2.71", "Ta 2.67, Ta 2.70, Ta 2.72", "Ta 2.69, Ta 2.69, Ta 2.72"], "heights_over_the_clean_slab's_highest_atom_but_H_ang": [2.16, 2.07, 2.08, 2.1], "largest_move_of_a_slab_atom_but_H_ang": 0.06, "bader_charge_e": -2.46, "atoms'_Hirshfeld_moments_muB": [0.0, 0.0, 0.0, 0.0], "moment_of_the_cell_muB": 0.0, "work_function_eV": 4.26, "binding_within_the_cluster_lifted_off_and_frozen_eV": 5.55, "binding_of_that_frozen_cluster_to_the_slab_eV": 12.84, "distance_to_its_periodic_image_ang": 5.1, "atoms_from_its_middle_ang": ["Au -0.63 -0.39 0.06", "Au -0.63 -3.27 -0.03", "Au -0.67 2.55 -0.02", "Au 1.92 1.11 0.00"], "nearest_slab_atoms_ang": ["Ta -1.54 -1.84 -2.09", "Ta -1.54 1.09 -2.08", "Ta 1.10 -3.31 -2.08", "Ta 1.08 2.60 -2.08", "Ta 1.08 -0.41 -2.06", "Ta -1.50 -4.82 -2.09", "Ta 3.65 1.09 -2.11", "Ta -1.51 4.08 -2.10"]}, "heaped": {"shape": "three-dimensional", "raised_atoms": 1, "distances_between_neighbours_ang": [2.72, 2.72, 2.72, 3.03, 3.03, 3.03], "each_atom's_nearest_in_the_slab_ang": ["Ta 2.69, Ta 2.72, Ta 2.72", "Ta 2.69, Ta 2.72, Ta 2.72", "Ta 4.53", "Ta 2.69, Ta 2.72, Ta 2.72"], "heights_over_the_clean_slab's_highest_atom_but_H_ang": [2.1, 2.1, 4.19, 2.1], "largest_move_of_a_slab_atom_but_H_ang": 0.06, "bader_charge_e": -1.97, "atoms'_Hirshfeld_moments_muB": [0.0, 0.0, 0.0, 0.0], "moment_of_the_cell_muB": 0.0, "work_function_eV": 4.65, "binding_within_the_cluster_lifted_off_and_frozen_eV": 5.59, "binding_of_that_frozen_cluster_to_the_slab_eV": 11.61, "distance_to_its_periodic_image_ang": 7.7, "atoms_from_its_middle_ang": ["Au -0.87 -1.51 -0.52", "Au -0.87 1.51 -0.52", "Au 0.00 0.00 1.57", "Au 1.75 0.00 -0.52"], "nearest_slab_atoms_ang": ["Ta -1.72 -2.97 -2.62", "Ta -1.72 2.97 -2.62", "Ta 3.43 0.00 -2.62", "Ta 0.87 1.51 -2.61", "Ta 0.87 -1.51 -2.61", "Ta -1.75 0.00 -2.61"]}}, "lone_adatom": {"binding_against_the_free_atom_eV": {"PBEsol": 4.61, "r²SCAN+rVV10": 4.72, "RPBE": 3.62}, "in_PBEsol": {"each_atom's_nearest_in_the_slab_ang": ["Ta 2.68, Ta 2.68, Ta 2.68"], "heights_over_the_clean_slab's_highest_atom_but_H_ang": [2.05], "largest_move_of_a_slab_atom_but_H_ang": 0.05, "bader_charge_e": -0.65, "atoms'_Hirshfeld_moments_muB": [0.0], "moment_of_the_cell_muB": 0.0, "work_function_eV": 4.73}}, "free_atom's_unpaired_electrons": {"PBEsol": 1.0, "r²SCAN+rVV10": 1.0, "RPBE": 1.0}, "bulk_metal_cohesive_energy_eV": {"PBEsol": 3.73, "r²SCAN+rVV10": 3.82, "RPBE": 2.46}, "clean_slab_in_PBEsol": {"work_function_eV": 5.13}, "other_runs": "Those of the lone adatom, the clean slab and the other references are in this pair's record of two atoms, and each smaller cluster's in its own.", "notes_on_the_results": {"doubts": ["The program questioned the state or energy of the flat cluster of 3 in r²SCAN+rVV10 (unconfirmed_state), the flat cluster in r²SCAN+rVV10 (unconfirmed_state), the heaped cluster in r²SCAN+rVV10 (unconfirmed_state) and the clean slab in r²SCAN+rVV10 (lower_energy_magnetic_state, unconfirmed_state).", "The clean slab is magnetic in r²SCAN+rVV10, which may be an artefact, and the energies there include whatever of that magnetism the metal quenches."]}, "run_times": ["relaxations with a learned potential, and not DFT, 5 runs (88 atoms): 1 to 14 s each on one shared H100.", "search for a cluster's structures on the learned potential PET-MAD-S v1.6.0 (88 atoms): 777 s on 8 vCPUs (AMD EPYC).", "search for a cluster's structures on the learned potential PET-OMat-S v1.0.0 (88 atoms): 262 s on 8 vCPUs (AMD EPYC).", "PBEsol points of a first look at a cluster, in the DFT code, 10 runs (88 atoms): 76 to 124 s each on 8 vCPUs (AMD EPYC, Intel Xeon).", "PBEsol points of a first look at a cluster (first steps chosen on PET-MAD-S v1.6.0, corrected to them), in the DFT code, 5 runs (88 atoms): 79 to 142 s each on 8 vCPUs (AMD EPYC, Intel Xeon).", "PBEsol points of a first look at a cluster (first steps chosen on PET-OMat-S v1.0.0, corrected to them), in the DFT code, 4 runs (88 atoms): 96 to 169 s each on 8 vCPUs (AMD EPYC, Intel Xeon).", "PBEsol points that relax a cluster (first steps chosen on PET-MAD-S v1.6.0, corrected to them), in the DFT code (88 atoms): 738 s on 8 vCPUs (Intel Xeon).", "PBEsol points that relax a cluster, with the search for lower states (first steps chosen on PET-MAD-S v1.6.0, corrected to them), in the DFT code, 4 runs (88 atoms): 693 to 1,266 s each on 16 vCPUs (AMD EPYC, Intel Xeon).", "r²SCAN+rVV10 points that relax a cluster, with the search for lower states (first steps chosen on PET-MAD-S v1.6.0, corrected to them), in the DFT code, 2 runs (88 atoms): 2,941 to 4,328 s each on 16 vCPUs (AMD EPYC, Intel Xeon).", "RPBE points that relax a cluster, with the search for lower states (first steps chosen on PET-MAD-S v1.6.0, corrected to them), in the DFT code, 2 runs (88 atoms): 780 to 924 s each on 16 vCPUs (AMD EPYC, Intel Xeon).", "PBEsol single points of a cluster lifted off its slab, with the search for lower states, in the DFT code, 2 runs (4 atoms): 27 to 70 s each on 8 vCPUs (AMD EPYC, Intel Xeon)."]}